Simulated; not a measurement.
{"property": "the segregation of a surface solute to a step, and its effect on the step's energy", "crystal": "fcc Cu", "terrace": "(100)", "step": "the step along [011]", "guest": "Ga", "series": ["Solutes at the step along [011] on Cu(100), by the guest", "Ga as a solute at steps, by the surface and its step"], "method": "Plane-wave PAW DFT in VASP 6.6.1, in r²SCAN+rVV10, PBEsol and RPBE, with the datasets Cu and Ga_d (made for PBE), a cutoff of 400 eV and 0.3 eV of first-order Methfessel–Paxton smearing, from which the energies are extrapolated to none. In rVV10, b is 11.95. PBEsol relaxed the atoms, keeping their symmetry, until no force passed 0.017 eV/Å, with rough real-space projectors and 12 k-points in the whole zone. Each method's energy is a single point on that structure, stretched to the method's own bulk lattice, on 39 k-points in PBEsol and as dense a mesh in the others. The runs have no spin. There is no spin–orbit, zero-point or thermal term. No reconstruction was tried, though some real faces and edges have one. The slab is a (9 -1 1) vicinal face of 81 atoms, about 6 layers thick with its lowest 39 atoms held, whose terraces are 11.4 Å wide. It has one guest in each 7.6 Å along the steps. The k-mesh is about 1.4 times as dense each way as our usual one. All sites share that cell and k-mesh, and the single points have a dipole correction.", "definitions": "The guest took the place of one Cu atom in the top layer: in the terrace's middle, in the step's edge, or in its foot, which is the lower terrace's first bare row. It was also added against the step, where the next row would begin, and in each sort of hollow in the terrace's middle. Those slabs have one more Cu atom, which is counted at the bulk metal's energy, as if it came from a kink. Deeper sites, kinks and pairs of guests weren't tried, and any of them may lie lower. The binding is the lowest energy in the terrace's middle less the lowest at the step, so a positive one means that the guest gathers at steps. The ratio of occupancies is the Boltzmann factor of that alone, for dilute guests in equilibrium. The change in the step's energy is for moving one guest from the terraces to each 7.6 Å of step. Distances are PBEsol's, with the edge and the terrace's plane taken at the unrelaxed sites, and neighbours' coordinates are along the step, across it towards the lower terrace, and up from the terrace. A change in the work function is from the clean slab's, is converged only to about 0.04 eV, and is left out where a run's density hadn't settled enough for that.", "known_errors": "This method missed our check against 30 observations of whether a guest gathers at steps, which asked it to beat always guessing steps. The sign of r²SCAN+rVV10's binding was right in 27 of the 29 that it was run on, and PBEsol's and RPBE's in 28 of 30, exactly as many as by that guess. Every wrong sign was that of a binding within about 0.06 eV of zero, and r²SCAN+rVV10's for Fe in Pt compared unlike magnetic states. The test is weak: only two of the observed guests stay on terraces, several were seen as rows and not as single atoms, and it doesn't test the binding's size. Those counts are for our usual k-mesh. On a denser one, r²SCAN+rVV10's binding of S on Cu(100) goes from just under zero to 0.02 eV, which makes that sign wrong too. The cell's size is the largest numerical error that we found. In PBEsol tests of guests on Cu, Mo and Ru, terraces about 1.5 times as wide moved the binding by 0.01 to 0.12 eV, which is 5 to 40% of those over 0.1 eV. From five to seven layers, that of Cu in Mo ranged from 0.30 to 0.35 eV. From five to eight, that of In in Cu fell from 0.13 to 0.09 eV, though on a denser k-mesh only from 0.11 to 0.10. Denser meshes moved four guests' bindings by at most 0.02 eV (17%), but that of S on a thinner slab of Cu(100) from 0.03 to 0.06 eV. For 40 guests on Cu and Ag that we chose for their sensitivity to the mesh, one 1.4 times as dense each way as our usual one moved the bindings by a median of 0.03 eV and by at most 0.05 eV, and those over 0.1 eV by 4 to 30%. On Al, a mesh 1.7 times as dense each way as our usual one moved them by up to 0.05 eV, which took that of Ag from 0.25 to 0.20 eV (20%). Relaxing in each method moved those of In and O on Cu, which have no spin, by under 0.01 eV (5%). In r²SCAN+rVV10 it lowered that of Mo in Cu, whose moment differs between methods, by 0.03 eV (19%). Randomly moved starts found no lower site in four cases.", "binding_to_the_step_eV": {"r²SCAN+rVV10": 0.1, "PBEsol": 0.1, "RPBE": 0.08}, "agreement": "The methods agree on its sign, and their range is 21% of their mean.", "energies_relative_to_that_in_the_terrace_eV": {"in the edge": {"r²SCAN+rVV10": -0.1, "PBEsol": -0.1, "RPBE": -0.08}, "in the foot": {"r²SCAN+rVV10": 0.1, "PBEsol": 0.09, "RPBE": 0.06}, "added against the step": {"r²SCAN+rVV10": 0.14, "PBEsol": 0.14, "RPBE": 0.09}, "added on the terrace": {"r²SCAN+rVV10": 0.54, "PBEsol": 0.54, "RPBE": 0.39}}, "lowest_at_the_step": {"r²SCAN+rVV10": "in the edge", "PBEsol": "in the edge", "RPBE": "in the edge"}, "check_of_the_k_mesh": "On the relaxations' mesh, which is about 2.1 times as coarse each way, PBEsol's binding changes by +39 meV (41%), and its energies relative to the terrace by up to 39 meV.", "log10_of_the_ratio_of_the_best_step_site's_occupancy_to_the_best_terrace_site's": {"25 °C": {"r²SCAN+rVV10": 1.7, "PBEsol": 1.6, "RPBE": 1.4}, "200 °C": {"r²SCAN+rVV10": 1.1, "PBEsol": 1.0, "RPBE": 0.9}, "400 °C": {"r²SCAN+rVV10": 0.8, "PBEsol": 0.7, "RPBE": 0.6}}, "change_in_the_step's_energy_at_this_coverage_meV_per_ang": {"r²SCAN+rVV10": -14, "PBEsol": -13, "RPBE": -11}, "clean_step_energy_from_thicker_slabs_meV_per_ang": {"r²SCAN+rVV10": 71, "PBEsol": 65, "RPBE": 46}, "sites": [{"site": 1, "place": "in the terrace", "nearest_atoms": "4 Cu of the terrace at 2.50 to 2.53 Å and 4 Cu beneath the surface at 2.60 to 2.61 Å", "above_the_terrace's_plane_ang": 0.1, "energy_relative_to_that_in_the_terrace_eV": {"r²SCAN+rVV10": 0.0, "PBEsol": 0.0, "RPBE": 0.0}, "neighbours_from_the_guest_ang": ["Cu 0.00 2.50 -0.15", "Cu 0.00 -2.51 -0.11", "Cu 2.53 0.00 -0.13", "Cu -2.53 0.00 -0.13", "Cu -1.27 -1.27 -1.88", "Cu 1.27 -1.27 -1.88", "Cu -1.27 1.26 -1.90", "Cu 1.27 1.26 -1.90"]}, {"site": 2, "place": "in the edge", "nearest_atoms": "2 Cu of the foot at 2.51 Å, 2 Cu of the edge at 2.52 Å, 1 Cu of the terrace at 2.55 Å and 2 Cu beneath the surface at 2.56 Å", "beyond_the_edge_ang": 0.01, "above_the_edge_ang": 0.01, "energy_relative_to_that_in_the_terrace_eV": {"r²SCAN+rVV10": -0.1, "PBEsol": -0.1, "RPBE": -0.08}, "neighbours_from_the_guest_ang": ["Cu -1.27 1.31 -1.72", "Cu 1.27 1.31 -1.72", "Cu 2.52 -0.08 -0.08", "Cu -2.52 -0.08 -0.08", "Cu 0.00 -2.55 -0.06", "Cu -1.27 -1.29 -1.82", "Cu 1.27 -1.29 -1.82"]}, {"site": 3, "place": "in the foot", "nearest_atoms": "1 Cu of the terrace at 2.45 Å, 2 Cu of the edge at 2.47 Å, 2 Cu of the foot at 2.55 Å and 5 Cu beneath the surface at 2.60 to 2.76 Å", "beyond_the_edge_ang": 1.43, "above_the_edge_ang": -1.54, "energy_relative_to_that_in_the_terrace_eV": {"r²SCAN+rVV10": 0.1, "PBEsol": 0.09, "RPBE": 0.06}, "neighbours_from_the_guest_ang": ["Cu 0.00 2.44 -0.27", "Cu 1.27 -1.52 1.47", "Cu -1.27 -1.52 1.47", "Cu 2.54 -0.13 -0.17", "Cu -2.54 -0.13 -0.17", "Cu -1.26 1.08 -1.99", "Cu 1.26 1.08 -1.99", "Cu 0.00 -2.72 -0.26", "Cu 1.26 -1.42 -2.01", "Cu -1.26 -1.42 -2.01"]}, {"site": 4, "place": "added against the step", "nearest_atoms": "2 Cu of the foot at 2.46 Å, 1 Cu of the edge at 2.48 Å and 2 Cu of the terrace at 2.48 Å", "beyond_the_edge_ang": 2.47, "above_the_edge_ang": -0.08, "energy_relative_to_that_in_the_terrace_eV": {"r²SCAN+rVV10": 0.14, "PBEsol": 0.14, "RPBE": 0.09}, "change_in_the_work_function_eV": {"PBEsol": -0.08}, "neighbours_from_the_guest_ang": ["Cu -1.32 -1.20 -1.69", "Cu 1.32 -1.20 -1.69", "Cu 0.00 -2.48 0.01", "Cu -1.27 1.35 -1.66", "Cu 1.27 1.35 -1.66"]}, {"site": 5, "place": "added on the terrace", "nearest_atoms": "4 Cu of the terrace at 2.44 Å", "above_the_terrace's_plane_ang": 1.63, "energy_relative_to_that_in_the_terrace_eV": {"r²SCAN+rVV10": 0.54, "PBEsol": 0.54, "RPBE": 0.39}, "neighbours_from_the_guest_ang": ["Cu 1.30 1.27 -1.63", "Cu -1.30 1.27 -1.63", "Cu 1.29 -1.29 -1.62", "Cu -1.29 -1.29 -1.62"]}], "clean_slab_in_PBEsol": {"work_function_eV": 4.59, "atom_of_the_terrace": {"neighbours_within_3.0_ang": 8, "filled_d_states'_centre_relative_to_the_Fermi_level_eV": -2.44}, "atom_of_the_foot": {"neighbours_within_3.0_ang": 10, "filled_d_states'_centre_relative_to_the_Fermi_level_eV": -2.66}, "atom_of_the_edge": {"neighbours_within_3.0_ang": 7, "filled_d_states'_centre_relative_to_the_Fermi_level_eV": -2.41}}, "bulk_lattices_ang": {"r²SCAN+rVV10": {"a": 3.571}, "PBEsol": {"a": 3.57}, "RPBE": {"a": 3.677}}, "run_times": ["r²SCAN+rVV10 fit of a bulk lattice, in VASP (1 atoms): 269 s on 16 vCPUs (AMD EPYC).", "PBEsol fit of a bulk lattice, in VASP (1 atoms): 50 s on 16 vCPUs (AMD EPYC).", "RPBE fit of a bulk lattice, in VASP (1 atoms): 55 s on 16 vCPUs (AMD EPYC).", "PBEsol relaxation of a slab, in VASP (27 atoms): 529 s on 16 vCPUs (AMD EPYC).", "PBEsol relaxation of a slab, in VASP, 5 runs (81 to 82 atoms): 927 to 1,789 s each on 32 vCPUs (AMD EPYC).", "PBEsol single point of a slab, in VASP, 7 runs (81 to 82 atoms): 784 to 1,358 s each on 32 vCPUs (AMD EPYC, Intel Xeon).", "r²SCAN+rVV10 single point of a slab, in VASP, 5 runs (81 to 82 atoms): 1,430 to 2,237 s each on 32 vCPUs (AMD EPYC, Intel Xeon).", "RPBE single point of a slab, in VASP, 5 runs (81 to 82 atoms): 1,087 to 1,628 s each on 32 vCPUs (AMD EPYC, Intel Xeon)."]}